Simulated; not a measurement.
{"material": "Cmc2₁ Rb₂S₃(010) on I-4 Cu₂ZnSnS₄(001)", "family": "junctions of semiconductors and insulators", "design": {"substrate": "Cu2ZnSnS4", "film": "Rb2S3", "fit": 1}, "method": "One abrupt interface between two stoichiometric slabs in vacuum, at 0 K, with the film strained to the substrate. Indices are on the axes of each space group's standard setting. Each crystal was relaxed beforehand in r²SCAN+rVV10 in VASP. The learned potential PET-MAD ranked its faces and endings, and with D3 chose the arrangement, and but for magnetic metals and some other magnets set the film's thinning and inner displacements and each slab's far face, which DFT holds as they are. r²SCAN+rVV10 in our DFT code (PAW, 480 eV, dipole correction) relaxed up to 6 Å on each side of the interface, and the same atoms of each slab alone, for up to three pairs of endings. The values are those of the pair whose joined cell has the lowest energy in that DFT, once their unlike far faces are allowed for. The joined cells have the same atoms, and what one far face costs more than another is taken from single points of the same method, on slabs as wide as one repeat of the ending, which have those far faces, as the potential relaxed them, under the same top. Band edges are those of the unstrained bulk crystals in HSE06, plus any spin–orbit shift, lined up by the atoms' potentials in each slab's middle, and followed to the interface along any field there. The spin–orbit shifts of Cu₂ZnSnS₄ and Rb₂S₃ are from r²SCAN in VASP.", "check_against_measurements": {"summary": "The valence offsets were compared with published measurements on 103 pairs, whatever face was measured, and the conduction offsets on 40, many of them derived from measured gaps. They were 0.91 and 0.93 eV off (root mean square). Half of the valence offsets were within 0.38 eV, but 19 missed by over 1 eV, and the worst by 3.9 eV. Sorted afterwards, those with a face that is said to be made neutral by a partly filled plane, or with a warning of a field, did no better than predicting no change, and those with a gap of over 6 eV were about 1.2 eV off. The work and the dipole are unchecked. About a fifth of the library was added after this comparison: most of its magnets, ordered alloys and semimetals, every crystal of over 24 atoms, and those with Pr, Nd or a noble gas.", "properties": {"valence offset": {"bar": "missed, with a mean error in a change of 0.92 eV, against a bar of 0.35 and 1.76 for predicting no change", "least_change_taken_as_resolved": "0.95 eV"}, "conduction offset": {"bar": "missed, with a mean error in a change of 0.70 eV, against a bar of 0.35 and 1.42 for predicting no change", "least_change_taken_as_resolved": "0.95 eV"}}}, "known_limit": "Our DFT code often warns that a k-mesh, which is shifted off Γ, lacks the crystal's symmetry. For 107 bulk crystals with that warning, the HSE06 gaps were within 0.1 eV of VASP's. Its effect on the slabs is untested.", "warnings": ["Nothing tests how far the two crystals would react in time, or whether this interface could be grown. Other faces, endings or oxygen contents can give very different values."], "caution": "Some of these results are doubtful; see the notes after them.", "substrate": {"formula": "Cu2ZnSnS4", "space_group": "I-4", "lattice_lengths_A": [5.396, 5.396, 10.769], "face": "(001)", "cells_in_the_ending": 2, "outer_planes_before_relaxing": "CuZn, S₄ at 1.3 Å, Cu₂Sn₂ at 2.7 Å", "on_the_relaxed_bare_face": "each element's outermost atom lies at a depth of 0.0 Å for Cu, 0.0 Å for S, 0.1 Å for Zn and 1.5 Å for Sn", "hse06_gap_eV": 1.33, "r2scan_rvv10_gap_without_spin_orbit_coupling_eV": 0.49, "spin_orbit_coupling_included": true, "bare_ionisation_energy_eV": 5.64, "bare_electron_affinity_eV": 4.31}, "film": {"formula": "Rb2S3", "space_group": "Cmc2_1", "lattice_lengths_A": [7.463, 10.368, 7.638], "face": "(010)", "cells_in_the_ending": 1, "outer_planes_before_relaxing": "Rb, Rb at 0.3 Å, S₂ at 0.9 Å, S at 1.4 Å", "on_the_relaxed_bare_face": "each element's outermost atom lies at a depth of 0.0 Å for Rb and 0.7 Å for S", "note": "The lattice lengths are the unstrained crystal's, and the bare levels the strained film's.", "hse06_gap_eV": 2.4, "r2scan_rvv10_gap_without_spin_orbit_coupling_eV": 1.59, "spin_orbit_coupling_included": true, "bare_ionisation_energy_eV": 3.47, "bare_electron_affinity_eV": 1.08}, "fit": "1 cell of Rb₂S₃(010) on 2 of Cu₂ZnSnS₄(001), in 58.2 Å² and 120 atoms; the film is strained by +2.2% and −0.1% in the plane and −0.9% along its normal", "values": {"valence_offset_eV": -0.49, "conduction_offset_eV": 0.58, "work_of_separation_J_per_m2": 0.88, "shortest_distance_across_A": 2.24, "interface_dipole_eV": -2.66, "alignment": "straddling (type I), with the lower conduction edge in Cu₂ZnSnS₄ and the higher valence edge in Cu₂ZnSnS₄"}, "standard_errors": {}, "definitions": {"valence_offset_eV": "The film's valence edge less the substrate's.", "conduction_offset_eV": "The film's conduction edge less the substrate's.", "work_of_separation_J_per_m2": "The energy to part the interface into two relaxed slabs, with the film still strained.", "shortest_distance_across_A": "The shortest distance between an atom of the substrate and one of the film.", "interface_dipole_eV": "How far joining raises the film's levels against the substrate's, from where a common vacuum level puts them."}, "search": ["the learned potential PET-MAD, with D3's dispersion, relaxed 128 placings of 4 pairs of endings, and has a work of separation of 0.93 J/m² for this one", "Cu₂ZnSnS₄(001) is made neutral by a partly filled outer plane, and ends, before relaxing and in 2 cells of its face, in CuZn, S₄ at 1.3 Å, Cu₂Sn₂ at 2.7 Å", "Rb₂S₃ ends, before relaxing and in one cell of its face, in Rb, Rb at 0.3 Å, S₂ at 0.9 Å, S at 1.4 Å"], "other_endings": ["in the same DFT with Rb₂S₃ ending in S, S₂ at 0.5 Å, Rb at 1.0 Å, Rb at 1.4 Å, which ranks 0.22 J/m² behind: valence offset −0.40 eV, conduction offset +0.66 eV, dipole −0.74 eV and work of separation 0.68 J/m², with a bare ionisation energy of 5.31 eV for Rb₂S₃ and S–Cu nearest across (its joined cell's furthest atom, of Rb, moved 1.73 Å; less sure, for a rearranged joined cell and a rearranged bare slab)", "in the same DFT with Cu₂ZnSnS₄ ending in CuSn, S₄ at 1.4 Å, Cu₂Zn₂ at 2.7 Å, which ranks 0.23 J/m² behind: valence offset +0.04 eV, conduction offset +1.10 eV, dipole −1.59 eV and work of separation 0.90 J/m², with a bare ionisation energy of 5.10 eV for Cu₂ZnSnS₄ and S–Cu nearest across (its joined cell's furthest atom, of Sn, moved 2.16 Å; less sure, for a field in a slab, next to no gap in the joined cell, states deep in a bare slab's gap, a rearranged joined cell and a rearranged bare slab)"], "bonding": "shortest distance across 2.24 Å (S–Cu, the film's atom first); contacts within 1.17 times their covalent radii and 0.7 Å of both atoms' shortest: S–Cu 1.7 per nm² at 2.24 Å, S–Zn 1.7 per nm² at 2.30 Å, Rb–S 10.3 per nm² at 3.22–3.73 Å, Rb–Sn 1.7 per nm² at 3.89 Å", "structure": {"cell_A": [[5.396, 5.396, 0.0], [-5.396, 5.396, 0.0], [0.0, 0.0, 60.48]], "symbols": "Cu Zn S S S S Cu Sn Cu Sn S S S S Cu Zn Cu Zn S S S S Cu Sn Cu Sn S S S S Cu Zn Cu Zn S S S S Cu Sn Cu Sn S S S S Cu Zn Cu Zn S S S S Cu Sn Cu Sn S S S S Cu Zn Cu Zn S S S S Cu Sn Cu Sn S S S S Cu Zn Rb Rb S S S S S S Rb Rb Rb Rb S S S S S S Rb Rb Rb Rb S S S S S S Rb Rb Rb Rb S S S S S S Rb Rb", "substrate_atoms": 80, "positions_from_the_learned_potential_A": [[2.67, 2.72, 7.1], [0.03, 10.75, 7.27], [1.31, 1.46, 8.05], [-1.31, 9.31, 8.05], [1.28, 6.79, 7.65], [-1.29, 3.99, 7.66], [-0.23, 2.87, 9.27], [-2.44, 5.2, 9.25], [0.24, 7.92, 9.27], [2.46, 5.6, 9.24], [1.25, 4.0, 10.64], [-1.24, 6.79, 10.65], [1.3, 9.43, 10.64], [-1.3, 1.37, 10.64], [5.39, 5.4, 11.93], [2.7, 2.7, 11.92], [0.0, 5.39, 11.96], [2.69, 8.1, 11.95], [4.0, 4.13, 13.24], [-4.0, 6.67, 13.24], [-1.39, 4.13, 13.24], [1.39, 6.67, 13.24], [2.7, 5.4, 14.63], [0.0, 8.09, 14.63], [-2.7, 5.4, 14.63], [0.0, 2.7, 14.63], [3.97, 6.7, 16.02], [-3.97, 4.09, 16.02], [-1.43, 6.7, 16.02], [1.43, 4.09, 16.02], [2.7, 2.7, 17.32], [-5.4, 5.4, 17.32], [-2.7, 2.7, 17.32], [0.0, 5.4, 17.32], [1.31, 1.43, 18.62], [-1.31, 9.36, 18.62], [1.31, 6.82, 18.62], [-1.31, 3.97, 18.62], [0.0, 2.7, 20.02], [-2.7, 5.4, 20.02], [0.0, 8.09, 20.02], [2.7, 5.4, 20.02], [1.27, 4.0, 21.41], [-1.27, 6.79, 21.41], [1.27, 9.4, 21.41], [-1.27, 1.39, 21.41], [0.0, 0.0, 22.71], [2.7, 2.7, 22.71], [0.0, 5.4, 22.71], [-2.7, 2.7, 22.71], [4.0, 4.13, 24.01], [-4.0, 6.67, 24.01], [-1.39, 4.13, 24.01], [1.39, 6.67, 24.01], [2.7, 5.4, 25.4], [0.0, 8.09, 25.4], [-2.7, 5.4, 25.4], [0.0, 2.7, 25.4], [3.97, 6.7, 26.79], [-3.97, 4.09, 26.79], [-1.43, 6.7, 26.79], [1.43, 4.09, 26.79], [2.69, 2.69, 28.09], [-0.0, 0.0, 28.1], [2.7, 8.09, 28.1], [0.0, 5.4, 28.1], [1.29, 1.45, 29.38], [-1.31, 9.36, 29.38], [1.32, 6.81, 29.39], [-1.3, 3.97, 29.38], [0.0, 2.72, 30.83], [-2.64, 5.46, 30.75], [-0.01, 8.06, 30.77], [2.65, 5.32, 30.8], [1.3, 3.94, 32.25], [-1.32, 6.87, 32.19], [1.21, 9.51, 32.1], [-1.29, 1.37, 32.18], [0.05, 5.48, 33.24], [2.59, 8.1, 33.17], [-0.51, 3.29, 53.38], [0.45, 7.72, 53.18], [5.05, 5.5, 52.65], [2.68, 3.13, 52.64], [3.04, 5.14, 52.21], [-2.33, 5.12, 51.3], [-2.71, 3.11, 50.85], [-0.32, 5.5, 50.85], [0.62, 2.16, 50.21], [-0.68, 8.85, 49.85], [2.07, 6.11, 48.43], [-2.11, 4.91, 48.06], [2.36, 2.8, 47.48], [0.02, 0.39, 47.48], [0.36, 2.4, 47.03], [0.36, 7.8, 46.13], [0.02, 5.79, 45.68], [2.36, 8.19, 45.68], [3.28, 4.91, 45.1], [-3.33, 6.11, 44.73], [-0.63, 3.42, 43.29], [0.58, 7.61, 42.92], [5.06, 5.5, 42.34], [2.72, 3.09, 42.34], [3.06, 5.1, 41.89], [-2.34, 5.1, 40.99], [-2.68, 3.09, 40.55], [-0.34, 5.5, 40.55], [0.59, 2.21, 39.96], [-0.63, 8.81, 39.59], [2.09, 6.05, 38.2], [-2.13, 4.94, 37.75], [2.37, 2.79, 37.21], [-0.04, 0.44, 37.19], [0.34, 2.46, 36.82], [0.43, 7.74, 35.8], [0.15, 5.71, 35.44], [2.47, 8.08, 35.44], [3.48, 4.63, 34.64], [-3.67, 6.43, 34.36]], "relaxed_positions_A": [[2.67, 2.72, 7.1], [0.03, 10.75, 7.27], [1.31, 1.46, 8.05], [-1.31, 9.31, 8.05], [1.28, 6.79, 7.65], [-1.29, 3.99, 7.66], [-0.23, 2.87, 9.27], [-2.44, 5.2, 9.25], [0.24, 7.92, 9.27], [2.46, 5.6, 9.24], [1.25, 4.0, 10.64], [-1.24, 6.79, 10.65], [1.3, 9.43, 10.64], [-1.3, 1.37, 10.64], [5.39, 5.4, 11.93], [2.7, 2.7, 11.92], [0.0, 5.39, 11.96], [2.69, 8.1, 11.95], [4.0, 4.13, 13.24], [-4.0, 6.67, 13.24], [-1.39, 4.13, 13.24], [1.39, 6.67, 13.24], [2.7, 5.4, 14.63], [0.0, 8.09, 14.63], [-2.7, 5.4, 14.63], [0.0, 2.7, 14.63], [3.97, 6.7, 16.02], [-3.97, 4.09, 16.02], [-1.43, 6.7, 16.02], [1.43, 4.09, 16.02], [2.7, 2.7, 17.32], [-5.4, 5.4, 17.32], [-2.7, 2.7, 17.32], [0.0, 5.4, 17.32], [1.31, 1.43, 18.62], [-1.31, 9.36, 18.62], [1.31, 6.82, 18.62], [-1.31, 3.97, 18.62], [0.0, 2.7, 20.02], [-2.7, 5.4, 20.02], [0.0, 8.09, 20.02], [2.7, 5.4, 20.02], [1.27, 4.0, 21.41], [-1.27, 6.79, 21.41], [1.27, 9.4, 21.41], [-1.27, 1.39, 21.41], [0.0, 0.0, 22.71], [2.7, 2.7, 22.71], [0.0, 5.4, 22.71], [-2.7, 2.7, 22.71], [4.0, 4.13, 24.01], [-4.0, 6.67, 24.01], [-1.39, 4.13, 24.01], [1.39, 6.67, 24.01], [2.7, 5.4, 25.4], [0.0, 8.09, 25.4], [-2.7, 5.4, 25.4], [0.0, 2.7, 25.4], [3.97, 6.7, 26.79], [-3.97, 4.09, 26.79], [-1.43, 6.7, 26.79], [1.43, 4.09, 26.79], [2.69, 2.7, 28.09], [-0.0, 0.0, 28.1], [2.7, 8.09, 28.09], [0.0, 5.39, 28.09], [1.29, 1.45, 29.4], [-1.31, 9.35, 29.39], [1.31, 6.82, 29.39], [-1.3, 3.95, 29.39], [-0.01, 2.72, 30.82], [-2.63, 5.46, 30.74], [0.0, 8.07, 30.78], [2.63, 5.33, 30.78], [1.31, 3.93, 32.25], [-1.34, 6.88, 32.2], [1.21, 9.52, 32.11], [-1.29, 1.35, 32.18], [0.04, 5.47, 33.23], [2.6, 8.1, 33.15], [-0.5, 3.29, 53.39], [0.46, 7.72, 53.19], [5.06, 5.5, 52.66], [2.69, 3.13, 52.65], [3.06, 5.14, 52.22], [-2.32, 5.12, 51.31], [-2.7, 3.11, 50.86], [-0.31, 5.49, 50.86], [0.63, 2.16, 50.22], [-0.67, 8.85, 49.87], [2.08, 6.11, 48.44], [-2.1, 4.91, 48.07], [2.37, 2.8, 47.49], [0.04, 0.39, 47.49], [0.37, 2.4, 47.04], [0.37, 7.8, 46.14], [0.03, 5.78, 45.69], [2.37, 8.19, 45.69], [3.3, 4.91, 45.11], [-3.32, 6.11, 44.74], [-0.62, 3.41, 43.31], [0.6, 7.6, 42.93], [5.07, 5.49, 42.35], [2.73, 3.09, 42.35], [3.07, 5.1, 41.91], [-2.33, 5.1, 41.0], [-2.66, 3.08, 40.56], [-0.33, 5.49, 40.56], [0.6, 2.21, 39.98], [-0.62, 8.81, 39.6], [2.11, 6.05, 38.2], [-2.13, 4.94, 37.76], [2.38, 2.79, 37.24], [-0.02, 0.42, 37.21], [0.34, 2.46, 36.86], [0.44, 7.75, 35.81], [0.16, 5.72, 35.45], [2.48, 8.09, 35.45], [3.5, 4.6, 34.63], [-3.68, 6.44, 34.36]], "largest_force_eV_per_A": 0.033}, "notes_on_the_results": {"warnings": ["Cu₂ZnSnS₄'s bare levels, and so the dipole, are those of its partly filled plane, and may be far from a real surface's. So may the line-up, where the crystals hardly bond.", "Alone, the slab of Cu₂ZnSnS₄ has rearranged, moving an atom of Zn by 1.3 Å. Its bare levels are that slab's, and the work is measured against it.", "The comparison with measurements ranked the pairs of endings by their works of separation less the learned potential's costs of cutting their faces, and wasn't repeated with this ranking."]}, "run_times": ["structure search with the learned potential PET-MAD and D3 (120 atoms): 472 s on 16 vCPUs (AMD EPYC).", "r²SCAN+rVV10 potentials and edges of a bulk crystal in our DFT code, 2 runs (8 to 10 atoms): 9 to 14 s each on 16 vCPUs (AMD EPYC).", "HSE06 band edges of a bulk crystal in our DFT code, 2 runs (8 to 10 atoms): 13 to 19 s each on 16 vCPUs (AMD EPYC).", "r²SCAN+rVV10 relaxation of a slab in our DFT code, 7 runs (40 to 120 atoms): 27 to 393 s each on 16 vCPUs (AMD EPYC).", "r²SCAN+rVV10 single point of a slab in our DFT code, 7 runs (40 to 120 atoms): 49 to 658 s each on 16 vCPUs (AMD EPYC, Intel Xeon).", "r²SCAN+rVV10 single points of two or three slabs that differ in their far faces, for the ranking, in our DFT code, 2 runs (40 to 96 atoms): 87 to 307 s each on 16 vCPUs (Intel Xeon).", "HSE06 band edges of Cu₂ZnSnS₄, at listed points and over the zone, in our DFT code (8 atoms): 18 s on 16 vCPUs (AMD EPYC).", "HSE06 band edges of Rb₂S₃, at listed points and over the zone, in our DFT code (10 atoms): 16 s on 16 vCPUs (AMD EPYC)."]}